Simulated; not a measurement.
{"step": "CH3CHC* → CH2CHC* + H*", "face": "Al₃Ta(110)", "method": "r²SCAN+rVV10 single points in two plane-wave PAW programs, our DFT code and VASP 6.6.1 (at 600 eV, mostly on its GW or hard potentials, with real-space projectors and from a rough start in RPBE), on a saddle and the minima on its two sides, as rev-vdW-DF2 made them from a learned potential's path. They share the slab of 84 atoms, the k-mesh and the smearing. Both values are without spin, so that they can be compared. rev-vdW-DF2 found no moment at the saddle, though r²SCAN may have a lower, magnetic state. The minima needn't be the lowest states of the reactants and products, and a star marks what is adsorbed. This tests the programs, and says nothing of the functional's own error.", "bonded": {"before": "C to 2 Al and 1 Ta", "top": "C to 2 Al and 1 Ta; H to 1 Al", "after": "C to 2 Al and 1 Ta; H to 1 Al"}, "top_above_the_minimum_before_it_eV": {"our DFT code": 1.446, "VASP": 1.44, "difference": "0.006 eV, 0.4% of their mean size"}, "top_above_the_minimum_after_it_eV": {"our DFT code": 0.285, "VASP": 0.282, "difference": "0.003 eV, 1.1% of their mean size"}, "run_times": ["r²SCAN+rVV10 single point on a slab in our DFT code, with a search for lower electronic states, 3 runs (91 atoms): 131 to 198 s each on 16 vCPUs (AMD EPYC, Intel Xeon)."]}